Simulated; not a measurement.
{"formula": "K8PbTe6", "space_group": "I-42m", "property": "plasma frequency and Fermi velocity", "method": {"name": "r²SCAN+rVV10", "program": "The DFT code and BoltzTraP2 26.3.1", "known_error": "In our tests on 28 metals, its plasma frequencies missed the measured ones by 13% in the median and were mostly too high, most of all in the magnets Fe and FeSn, at 1.7 and 2.6 times the measured."}, "notes": ["The sums over the Fermi surface are at 300 K, without spin–orbit coupling. The plasma frequency is Drude's, unscreened. All electrons are taken to have one mean free path λ, which isn't calculated. Correlations that make electrons heavier are left out."], "caution": "Some of these results are doubtful; see the notes after them.", "values": {"plasma_frequency_eV": 2.2, "rms_fermi_velocity_1e5_m_per_s": 4.7, "resistivity_times_mean_free_path_1e-16_ohm_m2": 93.6, "lowest_plasma_frequency_eV": 0.62, "highest_plasma_frequency_eV": 3.71, "resistivity_times_mean_free_path_along_best_axis_1e-16_ohm_m2": 48.5, "resistivity_times_mean_free_path_along_worst_axis_1e-16_ohm_m2": 175}, "structure": {"cell": {"a": 13.326, "c": 6.194}, "sites": [["K", "16j", 0.0862, 0.2749, 0.2601], ["Pb", "2a", 0, 0, 0], ["Te", "4c", 0, 0.5, 0], ["Te", "8i", 0.1506, 0.1506, 0.7662]], "relaxed_in": "r²SCAN+rVV10", "starting_structure": "a guess, made by putting other elements into another crystal's structure, and relaxing or resizing it with learned potentials"}, "ground_state": {"method": "r²SCAN+rVV10", "program": "dft", "energy_above_hull_meV_per_atom": 0, "magnetic_order": "none"}, "notes_on_the_results": {"notes": ["The plasma frequency is 0.62 eV in the ab plane and 3.71 along c, with a root mean square of 2.20. On their own k-mesh, these sums have 0.31 states per eV and atom at the Fermi level.", "The resistivity times λ is 175 × 10⁻¹⁶ Ω m² in the ab plane and 48.5 along c, with a harmonic mean of 93.6.", "A check of the slopes at some points suggests that the interpolation makes the plasma frequency about 6% too low.", "Its free electrons move almost only along one direction. Such a metal often opens a gap by a Peierls distortion, which needs a larger cell or less symmetry than the relaxation allows."]}, "run_times": {"this_property": ["r²SCAN+rVV10 single point with band energies, 24 runs (15 atoms, 81 k-points): from 22 s (bands at 26 k-points) to 7.7 min (bands at 1,923 k-points) on 16 vCPUs, summing to 71 min.", "BoltzTraP2, band interpolation and Boltzmann transport, 6 runs (15 atoms, 4 bands): from 2 s (48 irreducible k-points) to 24 s (1,851 irreducible k-points) on 4 vCPUs (AMD EPYC), summing to 41 s.", "BoltzTraP2, band interpolation and Boltzmann transport, 2 runs (15 atoms, 4 bands): 2.5 min (5,280 irreducible k-points) and 32 min (15,378 irreducible k-points) on 32 vCPUs.", "Together these used 37 vCPU-hours."]}}